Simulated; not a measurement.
{"formula": "LaRhAgSn2", "space_group": "P4/nmm", "property": "Bader charges", "method": {"name": "r²SCAN, with Bader's analysis of the density", "program": "our DFT code", "known_error": "In our tests on over 100 crystals, our DFT code's and VASP's mean charges of an element differed by 0.01 e in the median, and by about 0.3 e at most, in perchlorates, where our DFT code's match a calculation with all the electrons."}, "notes": ["Sites are numbered by element in the order of the structure's list, and are given only where an element's atoms differ by 0.05 e or more.", "A Bader charge is not an oxidation state: in a salt it's usually smaller, and in an alloy it also counts how the atoms share the space.", "Our own script averages the atoms' charges, and gives any maximum of the density on a bond between two like atoms of a non-metal or metalloid to those atoms.", "Electrons between the atoms, as in an electride, count as an atom's unless the density has a maximum there.", "The values leave out spin–orbit coupling."], "structure": {"origin_choice": 2, "cell": {"a": 4.594, "c": 10.981}, "sites": [["La", "2c", 0.25, 0.25, 0.2564], ["Rh", "2c", 0.25, 0.25, 0.6188], ["Ag", "2a", 0.75, 0.25, 0], ["Sn", "2b", 0.75, 0.25, 0.5], ["Sn", "2c", 0.25, 0.25, 0.8528]], "relaxed_in": "r²SCAN", "starting_structure": "a guess, made by putting other elements into another crystal's structure, and relaxing or resizing it with learned potentials"}, "values": {"mean_charges_e": {"La": 1.58, "Rh": -1.16, "Ag": -0.44, "Sn": 0.01}, "charges_of_unlike_sites_e": {"Sn1": 0.23, "Sn2": -0.21}, "mean_basin_volumes_Å3": {"La": 23.7, "Rh": 23.1, "Ag": 22.6, "Sn": 23.3}}, "ground_state": {"method": "r²SCAN", "program": "our DFT code", "energy_above_hull_meV_per_atom": 0, "magnetic_order": "none"}, "run_times": {"this_property": ["Our DFT code, r²SCAN single point with Bader charges (10 atoms, 384 k-points): 31 s on 4 vCPUs (AMD EPYC)."]}}